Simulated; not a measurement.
{"series": "Diffusion of N along the Σ7 (321)[-111] symmetric tilt boundary of metals", "what_changes": "the host", "about": "These values are gathered from the members' own records, and the series may have further members that aren't given here. A pair of members is compared in the methods that have both. The methods disagree on it if two put it in opposite orders, each by more than any stated margin, and it's otherwise too close to tell if one is within that margin. Signs are counted likewise. A percentage is null where the mean size is within the margin. Agreement between methods doesn't show that they're right.", "quantities": [{"quantity": "activation energy in the easiest direction, in eV", "methods_and_checks": ["r²SCAN forms and saddles in the DFT code, from a learned potential's search, with the other methods as single points on those structures, scaled to their own lattices. They're at 0 K, with one defect in a small periodic cell. Each activation energy counts from the lowest state in its own cell, so a boundary that binds the mover can have a higher one than the crystal and still carry more. H, B, C, N and O were made to travel only as interstitials. This sort missed its lab check, of activation energies in metals. Differences between guests in one metal were off by 0.41 eV, or 148% of their measured size. Differences between metals' self-diffusion were off by 0.50 eV, or 54% of their measured size. Most guests' measurements are of the triple product, which includes segregation, and were compared with the route's top over the guest in the perfect crystal. The median of three of our higher-energy boundaries stood for a polycrystal. Each was taken in its easiest direction, though a real polycrystal needs the harder ones too."], "members": [{"member": "Cu (fcc)", "r²SCAN": 0.52, "PBEsol": 0.54, "RPBE": 0.48}, {"member": "Mo (bcc)", "r²SCAN": 0.5, "PBEsol": 0.47, "RPBE": 0.49}, {"member": "Rh (fcc)", "r²SCAN": 0.74, "PBEsol": 0.73, "RPBE": 0.69}, {"member": "Ta (bcc)", "r²SCAN": 1.36, "PBEsol": 1.3, "RPBE": 1.26}, {"member": "W (bcc)", "r²SCAN": 0.57, "PBEsol": 0.6, "RPBE": 0.52}, {"member": "Ir (fcc)", "r²SCAN": 1.05, "PBEsol": 0.9, "RPBE": 0.9}], "agreement": {"margin": 0.05, "all methods": {"on_each_member's_sign": {"agree": 6, "disagree": 0}, "on_each_pair's_order": {"agree": 12, "disagree": 0, "too_close_to_tell": 3}}, "PBEsol against r²SCAN": {"on_each_member's_sign": {"agree": 6, "disagree": 0}, "on_each_pair's_order": {"agree": 13, "disagree": 0, "too_close_to_tell": 2}, "mean_difference": -0.0333, "mean_absolute_difference_as_percent_of_the_mean_size": 6.3, "mean_absolute_difference_in_changes_between_members_as_percent_of_their_mean_size": 19.1}, "RPBE against r²SCAN": {"on_each_member's_sign": {"agree": 6, "disagree": 0}, "on_each_pair's_order": {"agree": 12, "disagree": 0, "too_close_to_tell": 3}, "mean_difference": -0.0667, "mean_absolute_difference_as_percent_of_the_mean_size": 8.4, "mean_absolute_difference_in_changes_between_members_as_percent_of_their_mean_size": 14.5}}}, {"quantity": "segregation energy of the lowest state, in eV (negative where it's bound)", "methods_and_checks": ["r²SCAN forms and saddles in the DFT code, from a learned potential's search, with the other methods as single points on those structures, scaled to their own lattices. They're at 0 K, with one defect in a small periodic cell. Each activation energy counts from the lowest state in its own cell, so a boundary that binds the mover can have a higher one than the crystal and still carry more. H, B, C, N and O were made to travel only as interstitials. This sort missed its lab check, of activation energies in metals. Differences between guests in one metal were off by 0.41 eV, or 148% of their measured size. Differences between metals' self-diffusion were off by 0.50 eV, or 54% of their measured size. Most guests' measurements are of the triple product, which includes segregation, and were compared with the route's top over the guest in the perfect crystal. The median of three of our higher-energy boundaries stood for a polycrystal. Each was taken in its easiest direction, though a real polycrystal needs the harder ones too."], "members": [{"member": "Cu (fcc)", "r²SCAN": -0.58, "PBEsol": -0.56, "RPBE": -0.46}, {"member": "Mo (bcc)", "r²SCAN": -1.73, "PBEsol": -1.71, "RPBE": -1.59}, {"member": "Rh (fcc)", "r²SCAN": -0.94, "PBEsol": -0.92, "RPBE": -0.85}, {"member": "Ta (bcc)", "r²SCAN": -0.31, "PBEsol": -0.41, "RPBE": -0.32}, {"member": "W (bcc)", "r²SCAN": -2.3, "PBEsol": -2.25, "RPBE": -2.14}, {"member": "Ir (fcc)", "r²SCAN": -1.08, "PBEsol": -1.26, "RPBE": -1.0}], "agreement": {"margin": 0.05, "all methods": {"on_each_member's_sign": {"agree": 6, "disagree": 0}, "on_each_pair's_order": {"agree": 15, "disagree": 0}}, "PBEsol against r²SCAN": {"on_each_member's_sign": {"agree": 6, "disagree": 0}, "on_each_pair's_order": {"agree": 15, "disagree": 0}, "mean_difference": -0.0283, "mean_absolute_difference_as_percent_of_the_mean_size": 5.6, "mean_absolute_difference_in_changes_between_members_as_percent_of_their_mean_size": 11.2}, "RPBE against r²SCAN": {"on_each_member's_sign": {"agree": 6, "disagree": 0}, "on_each_pair's_order": {"agree": 15, "disagree": 0}, "mean_difference": 0.0967, "mean_absolute_difference_as_percent_of_the_mean_size": 8.6, "mean_absolute_difference_in_changes_between_members_as_percent_of_their_mean_size": 7.8}}}, {"quantity": "activation energy in the easiest direction less the perfect crystal's, in eV", "methods_and_checks": ["r²SCAN forms and saddles in the DFT code, from a learned potential's search, with the other methods as single points on those structures, scaled to their own lattices. They're at 0 K, with one defect in a small periodic cell. Each activation energy counts from the lowest state in its own cell, so a boundary that binds the mover can have a higher one than the crystal and still carry more. H, B, C, N and O were made to travel only as interstitials. This sort missed its lab check, of activation energies in metals. Differences between guests in one metal were off by 0.41 eV, or 148% of their measured size. Differences between metals' self-diffusion were off by 0.50 eV, or 54% of their measured size. Most guests' measurements are of the triple product, which includes segregation, and were compared with the route's top over the guest in the perfect crystal. The median of three of our higher-energy boundaries stood for a polycrystal. Each was taken in its easiest direction, though a real polycrystal needs the harder ones too."], "members": [{"member": "Cu (fcc)", "r²SCAN": -0.56, "PBEsol": -0.54, "RPBE": -0.38}, {"member": "Mo (bcc)", "r²SCAN": -0.29, "PBEsol": -0.32, "RPBE": -0.19}, {"member": "Rh (fcc)", "r²SCAN": -0.49, "PBEsol": -0.66, "RPBE": -0.44}, {"member": "Ta (bcc)", "r²SCAN": -0.18, "PBEsol": -0.25, "RPBE": -0.13}, {"member": "W (bcc)", "r²SCAN": -0.25, "PBEsol": -0.17, "RPBE": -0.16}, {"member": "Ir (fcc)", "r²SCAN": -1.21, "PBEsol": -1.21, "RPBE": -1.1}], "agreement": {"margin": 0.05, "all methods": {"on_each_member's_sign": {"agree": 6, "disagree": 0}, "on_each_pair's_order": {"agree": 12, "disagree": 2, "too_close_to_tell": 1}}, "PBEsol against r²SCAN": {"on_each_member's_sign": {"agree": 6, "disagree": 0}, "on_each_pair's_order": {"agree": 12, "disagree": 2, "too_close_to_tell": 1}, "mean_difference": -0.0283, "mean_absolute_difference_as_percent_of_the_mean_size": 12.4, "mean_absolute_difference_in_changes_between_members_as_percent_of_their_mean_size": 24.7}, "RPBE against r²SCAN": {"on_each_member's_sign": {"agree": 6, "disagree": 0}, "on_each_pair's_order": {"agree": 12, "disagree": 1, "too_close_to_tell": 2}, "mean_difference": 0.0967, "mean_absolute_difference_as_percent_of_the_mean_size": 19.5, "mean_absolute_difference_in_changes_between_members_as_percent_of_their_mean_size": 13.4}}}, {"quantity": "activation energy of that mover's dilute flux in the easiest direction less the perfect crystal's, in eV (with the segregation energy counted)", "methods_and_checks": ["r²SCAN forms and saddles in the DFT code, from a learned potential's search, with the other methods as single points on those structures, scaled to their own lattices. They're at 0 K, with one defect in a small periodic cell. Each activation energy counts from the lowest state in its own cell, so a boundary that binds the mover can have a higher one than the crystal and still carry more. H, B, C, N and O were made to travel only as interstitials. This sort missed its lab check, of activation energies in metals. Differences between guests in one metal were off by 0.41 eV, or 148% of their measured size. Differences between metals' self-diffusion were off by 0.50 eV, or 54% of their measured size. Most guests' measurements are of the triple product, which includes segregation, and were compared with the route's top over the guest in the perfect crystal. The median of three of our higher-energy boundaries stood for a polycrystal. Each was taken in its easiest direction, though a real polycrystal needs the harder ones too."], "members": [{"member": "Cu (fcc)", "r²SCAN": -1.13, "PBEsol": -1.1, "RPBE": -0.83}, {"member": "Mo (bcc)", "r²SCAN": -2.03, "PBEsol": -2.03, "RPBE": -1.79}, {"member": "Rh (fcc)", "r²SCAN": -1.44, "PBEsol": -1.58, "RPBE": -1.29}, {"member": "Ta (bcc)", "r²SCAN": -0.49, "PBEsol": -0.66, "RPBE": -0.45}, {"member": "W (bcc)", "r²SCAN": -2.55, "PBEsol": -2.42, "RPBE": -2.3}, {"member": "Ir (fcc)", "r²SCAN": -2.29, "PBEsol": -2.47, "RPBE": -2.1}], "agreement": {"margin": 0.05, "all methods": {"on_each_member's_sign": {"agree": 6, "disagree": 0}, "on_each_pair's_order": {"agree": 14, "disagree": 0, "too_close_to_tell": 1}}, "PBEsol against r²SCAN": {"on_each_member's_sign": {"agree": 6, "disagree": 0}, "on_each_pair's_order": {"agree": 14, "disagree": 0, "too_close_to_tell": 1}, "mean_difference": -0.055, "mean_absolute_difference_as_percent_of_the_mean_size": 6.5, "mean_absolute_difference_in_changes_between_members_as_percent_of_their_mean_size": 15.9}, "RPBE against r²SCAN": {"on_each_member's_sign": {"agree": 6, "disagree": 0}, "on_each_pair's_order": {"agree": 15, "disagree": 0}, "mean_difference": 0.195, "mean_absolute_difference_as_percent_of_the_mean_size": 11.8, "mean_absolute_difference_in_changes_between_members_as_percent_of_their_mean_size": 11.5}}}]}